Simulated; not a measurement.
{"title": "P dissolved in ordered TiAlN₂, between its sites and at its vacancies", "series": ["Light impurities in ordered TiAlN₂, at Al vacancies", "Light impurities in ordered TiAlN₂, at N vacancies", "Light impurities in ordered TiAlN₂, at Ti vacancies", "Light impurities in ordered TiAlN₂, between the sites", "P in conducting nitrides, at vacancies", "P in conducting nitrides, between the sites"], "method": "Plane-wave PAW DFT in VASP 6.6.1, in a neutral periodic cell of the ideal crystal, of fixed size, with no spin–orbit coupling. The supercells have no spin, though PBEsol tested the guest's main structures for a moment. The learned potentials PET-OMat-S 1.0 and PET-MAD-S 1.6 proposed structures and shaped the optimiser's steps, and give none of the values. r²SCAN relaxed them with quicker settings: a coarse 2×2×2 k-mesh, a smearing of 0.2 eV, a cutoff of 400 eV, and softer PAW datasets, some with fewer semicore shells. Those also gave the guest's force constants, by central differences with the host held still. Its final energies are single points at 500 eV, with the recommended or harder datasets, on a 5×5×5 mesh in the coarse mesh's density (Harris's energy), extrapolated from a smearing of 0.1 eV to none. For those each structure was given any symmetry that it had within 0.1 Å, and stretched to those datasets' lattice, which was relaxed at 800 eV. r²SCAN+rVV10, PBEsol and RPBE gave single points at those structures on the coarse mesh, stretched to each one's own lattice (for r²SCAN+rVV10 only to first order, by the pressure), and take r²SCAN's correction for the mesh and its force constants. Each relaxed its own gases and elements.", "search": "Each potential relaxed the guest from starts all over the crystal and within 2.8 Å of each vacancy, and shook the lowest forms. Forms with a neighbour of another element in the vacancy, and the guest at that neighbour's site, were also sought. r²SCAN screened the unlike low ones by single points, and relaxed the likeliest. A lower form can be missed, and the guest meets no other defect or guest. Twenty random cases were searched again, harder and from another seed but with the same potentials. They gave no lower interstitial, and one trap that was 0.04 eV lower. ", "definitions": "A solution energy is that of putting one guest atom in the crystal, in the lowest form found, and is positive where that costs energy. It's static unless it has the zero-point energies, of the guest and the gas alone. At a vacancy the guest may take the empty site or lie beside it, and the removed atom joins its own pure element (face-centred cubic Al; N₂ gas; hexagonal close-packed Ti), so those energies are lower in a crystal that is poor in that element, and the sites are not for one equilibrium. A binding energy is that gained when an interstitial guest meets a vacancy that is already there. A solubility is the guests per host atom in equilibrium with 1 bar of each named gas, for an ideal gas and guests that don't meet. Above about −2 it only says how far the guest's activity must fall for the solution to be dilute, and any compound that the guest forms with the host would cap it. Values at a temperature count the guest's own harmonic vibrations and its equivalent places, but not the host's vibrations, expansion, melting or changes of phase, which can be worth a decade or two. A relaxation volume is the defect's swelling of the crystal at a fixed shape: the rise in the cell's pressure times its volume, over the bulk modulus for an even scaling of the perfect crystal. A free crystal's can differ much where the crystal is anisotropic or its atoms shift under pressure, and a small one even in sign. The strain energy is roughly what the even swelling would release, and hasn't been taken off.", "known_errors": "We found no sound measurement for this sort of guest and host, so these values are unchecked. In tests, a still finer mesh moved solution and binding energies by up to 0.07 eV (6%) in eight cases, harder datasets at 600 eV by up to 0.04 eV (1%) in six, and a self-consistent density moved five solution energies by up to 0.03 eV (1%). Seventeen metals' vacancies were within 3% of a second program's. The fine mesh's own correction can be 0.6 eV (20 to 60%), so the other methods, which borrow it, aren't wholly independent. The cell's size wasn't tested. Relaxation volumes come from the coarse mesh, and were up to 12% off for five interstitials, and probably about 20% for copper's vacancy, though one doubtful test gave 50%.", "doubts": ["Some of these results are doubtful; see the notes after them."], "host": {"name": "ordered TiAlN₂", "structure": "rock salt with its two metals in the γ-LiFeO₂ order, as a model of the random alloy", "space_group": "I4_1/amd (141)", "r²SCAN lattice constants, Å": [4.155, 4.155, 8.318], "r²SCAN bulk modulus, under a uniform stretch with no relaxation, GPa": 278, "supercell": "128 sites, about 12 Å or more from their images", "formation energy, eV per atom": {"r²SCAN": -1.56, "r²SCAN+rVV10": -1.63, "PBEsol": -1.52, "RPBE": -1.14}, "r²SCAN mean Bader charges, e": {"Ti": 1.82, "Al": 2.46, "N": -2.14}}, "forms": {"as an interstitial": {"solution energy, eV": {"from P₂ gas": {"static": {"r²SCAN": 6.69, "r²SCAN+rVV10": 6.59, "PBEsol": 6.28, "RPBE": 6.27}, "with zero-point energies": {"r²SCAN": 6.76, "r²SCAN+rVV10": 6.65, "PBEsol": 6.35, "RPBE": 6.33}}, "from PH₃, leaving H₂": {"static": {"r²SCAN": 7.67, "r²SCAN+rVV10": 7.57, "PBEsol": 7.35, "RPBE": 7.07}, "with zero-point energies": {"r²SCAN": 7.51, "r²SCAN+rVV10": 7.41, "PBEsol": 7.21, "RPBE": 6.93}}}, "agreement": "r²SCAN, r²SCAN+rVV10, PBEsol and RPBE put the static solution energy from P₂ gas from 6.27 to 6.69 eV, a spread of 6% of r²SCAN's value.", "log₁₀ of the solubility in this form": {"under P₂": {"100 °C": {"r²SCAN": -96.1, "r²SCAN+rVV10": -94.7, "PBEsol": -90.6, "RPBE": -90.4}, "400 °C": {"r²SCAN": -55.5, "r²SCAN+rVV10": -54.7, "PBEsol": -52.4, "RPBE": -52.4}, "800 °C": {"r²SCAN": -36.6, "r²SCAN+rVV10": -36.1, "PBEsol": -34.7, "RPBE": -34.6}}, "under PH₃ and H₂": {"100 °C": {"r²SCAN": -102.4, "r²SCAN+rVV10": -101.0, "PBEsol": -98.2, "RPBE": -94.6}, "400 °C": {"r²SCAN": -56.6, "r²SCAN+rVV10": -55.8, "PBEsol": -54.3, "RPBE": -52.2}, "800 °C": {"r²SCAN": -35.2, "r²SCAN+rVV10": -34.7, "PBEsol": -33.7, "RPBE": -32.5}}}, "r²SCAN's lowest form": {"form": "The guest is on a site of N, 0.09 Å from its centre. Site with no atom of its own within 0.7 Å: N (2.9 Å from the guest). An atom of N (2.9 Å from the guest) lies off the sites, or shares one. An atom of N (2.9 Å from the guest) lies off the sites, or shares one.", "guest's nearest atoms' distances, Å": {"Al": [2.22, 2.25, 2.25], "Ti": [2.25, 2.27, 2.32], "N": [2.87, 2.87]}, "guest's Bader charge, e": -1.92, "guest's Bader volume, Å³": 17.9, "quanta of the guest's vibrations, meV": [56, 57, 64], "relaxation volume, Å³": 23.3, "strain energy of the fixed cell, eV": 0.41, "atoms around the guest (x y z from it, Å)": "Al 0.31 0.00 -2.20; Ti -2.22 0.00 0.37; Al 0.09 2.25 0.15; Al 0.09 -2.25 0.15; Ti 2.27 0.00 0.15; Ti 0.08 0.00 2.31; N 0.12 2.16 -1.88; N 0.12 -2.16 -1.88; N -1.51 0.00 -2.51; N -2.49 0.00 -1.57; N -2.06 -2.12 0.28; N -2.06 2.12 0.28; N 0.08 2.11 2.15; N 0.08 -2.11 2.15; N 2.20 2.10 0.24; N 2.20 -2.10 0.24; N 2.24 0.00 -2.08; N -2.01 0.00 2.43; N 2.17 0.00 2.34; Ti -1.97 -1.98 -1.96; Ti -1.97 1.98 -1.96"}, "other low forms": [{"static energy over that form, eV": {"r²SCAN": 0.11, "r²SCAN+rVV10": 0.11, "PBEsol": 0.1, "RPBE": 0.13}, "in r²SCAN": {"form": "The guest is on a site of N, 0.08 Å from its centre. Site with no atom of its own within 0.7 Å: N (2.7 Å from the guest). An atom of N (2.8 Å from the guest) lies off the sites, or shares one. An atom of N (2.9 Å from the guest) lies off the sites, or shares one.", "guest's nearest atoms' distances, Å": {"Al": [2.23, 2.28, 2.3], "Ti": [2.23, 2.23, 2.31], "N": [2.81, 2.87]}, "guest's Bader charge, e": -1.89, "guest's Bader volume, Å³": 17.8, "quanta of the guest's vibrations, meV": [53, 60, 67], "relaxation volume, Å³": 23.0, "strain energy of the fixed cell, eV": 0.4, "atoms around the guest (x y z from it, Å)": "Al 0.00 0.31 -2.20; Ti -2.22 0.06 0.12; Ti 2.22 0.06 0.12; Al 0.00 -2.25 0.36; Al 0.00 2.29 0.13; Ti 0.00 0.09 2.30; N 0.00 -1.50 -2.37; N 0.00 -2.49 -1.44; N 0.00 2.23 -1.91; N -2.15 -2.05 0.26; N 2.15 -2.05 0.26; N 0.00 -2.04 2.21; N 2.16 0.12 -2.10; N -2.16 0.12 -2.10; N 0.00 2.17 2.12; N 2.12 2.17 0.22; N -2.12 2.17 0.22; N -2.09 0.07 2.32; N 2.09 0.07 2.32; Ti -1.99 -1.99 -1.91; Ti 1.99 -1.99 -1.91"}}]}, "at the Al vacancy": {"lone vacancy's formation energy, eV": {"r²SCAN": 0.95, "r²SCAN+rVV10": 1.09, "PBEsol": 1.53, "RPBE": 0.77}, "solution energy, with the making of the vacancy, eV": {"from P₂ gas": {"static": {"r²SCAN": 4.03, "r²SCAN+rVV10": 3.86, "PBEsol": 3.13, "RPBE": 3.59}, "with zero-point energies": {"r²SCAN": 4.08, "r²SCAN+rVV10": 3.91, "PBEsol": 3.18, "RPBE": 3.64}}, "from PH₃, leaving H₂": {"static": {"r²SCAN": 5.0, "r²SCAN+rVV10": 4.84, "PBEsol": 4.21, "RPBE": 4.4}, "with zero-point energies": {"r²SCAN": 4.83, "r²SCAN+rVV10": 4.67, "PBEsol": 4.04, "RPBE": 4.24}}}, "binding energy, eV": {"static": {"r²SCAN": 3.61, "r²SCAN+rVV10": 3.82, "PBEsol": 4.67, "RPBE": 3.45}, "with zero-point energies": {"r²SCAN": 3.63, "r²SCAN+rVV10": 3.83, "PBEsol": 4.69, "RPBE": 3.46}}, "agreement": "r²SCAN, r²SCAN+rVV10, PBEsol and RPBE put the static binding energy from 3.45 to 4.67 eV, a spread of 34% of r²SCAN's value.", "log₁₀ of the vacancies per host atom that would trap half of the guests": {"100 °C": {"r²SCAN": -49.4, "r²SCAN+rVV10": -52.2, "PBEsol": -63.7, "RPBE": -47.2}, "400 °C": {"r²SCAN": -27.6, "r²SCAN+rVV10": -29.1, "PBEsol": -35.5, "RPBE": -26.4}, "800 °C": {"r²SCAN": -17.4, "r²SCAN+rVV10": -18.4, "PBEsol": -22.4, "RPBE": -16.7}}, "the lone vacancy, in r²SCAN": "Its lowest form found isn't the plain one. Site with no atom of its own within 0.7 Å: Ti (2.9 Å from the emptied site). An atom of Ti (0.0 Å from the emptied site) stands on a site of Al.", "in r²SCAN": {"form": "The guest is on a site of Ti, 0.39 Å from its centre. An atom of Ti (3.0 Å from the guest) stands on a site of Al.", "guest's nearest atoms' distances, Å": {"N": [1.76, 1.77, 1.83]}, "guest's Bader charge, e": 1.95, "guest's Bader volume, Å³": 7.7, "quanta of the guest's vibrations, meV": [45, 49, 51], "relaxation volume, Å³": 5.0, "strain energy of the fixed cell, eV": 0.02, "atoms around the guest (x y z from it, Å)": "N -0.15 1.75 -0.09; N 1.75 -0.18 -0.20; N -0.19 -0.20 1.81; N -2.38 -0.21 -0.28; N -0.19 -2.41 -0.15; N -0.27 -0.23 -2.49; Al -0.21 1.91 1.90; Al 1.93 1.92 -0.21; Ti 1.95 -0.22 1.93; Al -2.32 1.80 -0.23; Al -0.21 -2.33 1.81; Al 1.81 -2.35 -0.22; Ti -2.35 -0.22 1.86; Ti -0.17 1.82 -2.39; Ti 1.87 -0.22 -2.36; Al -2.21 -2.24 -0.24; N 1.89 1.87 1.77; Al -2.25 -0.22 -2.27; Ti -0.17 -2.26 -2.34; N -2.29 1.85 1.74; N 1.87 -2.31 1.76; N 1.87 1.93 -2.19"}}, "at the N vacancy": {"lone vacancy's formation energy, eV": {"r²SCAN": 4.16, "r²SCAN+rVV10": 4.33, "PBEsol": 3.82, "RPBE": 3.12}, "solution energy, with the making of the vacancy, eV": {"from P₂ gas": {"static": {"r²SCAN": 4.49, "r²SCAN+rVV10": 4.47, "PBEsol": 4.12, "RPBE": 3.77}, "with zero-point energies": {"r²SCAN": 4.55, "r²SCAN+rVV10": 4.54, "PBEsol": 4.19, "RPBE": 3.84}}, "from PH₃, leaving H₂": {"static": {"r²SCAN": 5.46, "r²SCAN+rVV10": 5.45, "PBEsol": 5.19, "RPBE": 4.57}, "with zero-point energies": {"r²SCAN": 5.31, "r²SCAN+rVV10": 5.3, "PBEsol": 5.05, "RPBE": 4.44}}}, "binding energy, eV": {"static": {"r²SCAN": 6.36, "r²SCAN+rVV10": 6.44, "PBEsol": 5.98, "RPBE": 5.62}, "with zero-point energies": {"r²SCAN": 6.36, "r²SCAN+rVV10": 6.44, "PBEsol": 5.97, "RPBE": 5.61}}, "agreement": "r²SCAN, r²SCAN+rVV10, PBEsol and RPBE put the static binding energy from 5.62 to 6.44 eV, a spread of 13% of r²SCAN's value.", "log₁₀ of the vacancies per host atom that would trap half of the guests": {"100 °C": {"r²SCAN": -85.9, "r²SCAN+rVV10": -87.0, "PBEsol": -80.7, "RPBE": -75.8}, "400 °C": {"r²SCAN": -47.6, "r²SCAN+rVV10": -48.1, "PBEsol": -44.6, "RPBE": -42.0}, "800 °C": {"r²SCAN": -29.7, "r²SCAN+rVV10": -30.1, "PBEsol": -27.9, "RPBE": -26.3}}, "in r²SCAN": {"form": "The guest is on a site of N, 0.03 Å from its centre.", "guest's nearest atoms' distances, Å": {"Al": [2.19, 2.25, 2.25], "Ti": [2.24, 2.24, 2.29]}, "guest's Bader charge, e": -1.92, "guest's Bader volume, Å³": 17.6, "quanta of the guest's vibrations, meV": [55, 61, 65], "relaxation volume, Å³": 13.4, "strain energy of the fixed cell, eV": 0.13, "atoms around the guest (x y z from it, Å)": "Al 0.00 0.00 2.19; Ti -2.24 0.00 -0.10; Ti 2.24 0.00 -0.10; Al 0.00 2.25 -0.09; Al 0.00 -2.25 -0.09; Ti 0.00 0.00 -2.29; N 0.00 2.13 1.93; N 0.00 -2.13 1.93; N 0.00 -2.11 -2.09; N 0.00 2.11 -2.09; N 2.13 2.10 -0.18; N -2.13 -2.10 -0.18; N 2.13 -2.10 -0.18; N -2.13 2.10 -0.18; N -2.11 0.00 2.14; N 2.11 0.00 2.14; N 2.09 0.00 -2.28; N -2.09 0.00 -2.28"}}, "at the Ti vacancy": {"lone vacancy's formation energy, eV": {"r²SCAN": 2.19, "r²SCAN+rVV10": 2.36, "PBEsol": 2.95, "RPBE": 2.07}, "solution energy, with the making of the vacancy, eV": {"from P₂ gas": {"static": {"r²SCAN": 5.41, "r²SCAN+rVV10": 5.27, "PBEsol": 4.67, "RPBE": 4.99}, "with zero-point energies": {"r²SCAN": 5.46, "r²SCAN+rVV10": 5.32, "PBEsol": 4.71, "RPBE": 5.04}}, "from PH₃, leaving H₂": {"static": {"r²SCAN": 6.38, "r²SCAN+rVV10": 6.25, "PBEsol": 5.74, "RPBE": 5.79}, "with zero-point energies": {"r²SCAN": 6.22, "r²SCAN+rVV10": 6.08, "PBEsol": 5.58, "RPBE": 5.64}}}, "binding energy, eV": {"static": {"r²SCAN": 3.47, "r²SCAN+rVV10": 3.67, "PBEsol": 4.57, "RPBE": 3.35}, "with zero-point energies": {"r²SCAN": 3.49, "r²SCAN+rVV10": 3.69, "PBEsol": 4.59, "RPBE": 3.37}}, "agreement": "r²SCAN, r²SCAN+rVV10, PBEsol and RPBE put the static binding energy from 3.35 to 4.57 eV, a spread of 35% of r²SCAN's value.", "log₁₀ of the vacancies per host atom that would trap half of the guests": {"100 °C": {"r²SCAN": -47.5, "r²SCAN+rVV10": -50.2, "PBEsol": -62.3, "RPBE": -45.9}, "400 °C": {"r²SCAN": -26.5, "r²SCAN+rVV10": -28.0, "PBEsol": -34.7, "RPBE": -25.6}, "800 °C": {"r²SCAN": -16.8, "r²SCAN+rVV10": -17.7, "PBEsol": -21.9, "RPBE": -16.2}}, "the lone vacancy, in r²SCAN": "Its lowest form found isn't the plain one. Site with no atom of its own within 0.7 Å: Al (2.9 Å from the emptied site). An atom of Al (0.1 Å from the emptied site) stands on a site of Ti.", "in r²SCAN": {"form": "The guest is on a site of Al, 0.39 Å from its centre. An atom of Al (2.7 Å from the guest) stands on a site of Ti.", "guest's nearest atoms' distances, Å": {"N": [1.76, 1.78, 1.8]}, "guest's Bader charge, e": 1.98, "guest's Bader volume, Å³": 7.6, "quanta of the guest's vibrations, meV": [47, 49, 50], "relaxation volume, Å³": 2.4, "strain energy of the fixed cell, eV": 0.0, "atoms around the guest (x y z from it, Å)": "N -0.12 0.16 -1.75; N 1.76 0.17 0.26; N -0.21 -1.78 0.11; N -0.23 0.18 2.34; N -0.23 2.41 0.14; N -2.47 0.19 0.33; Al -0.22 -1.93 -1.89; Al 1.89 0.19 -1.95; Ti 1.89 -1.97 0.26; Al -0.22 2.29 -1.83; Al 1.80 0.19 2.33; Ti 1.81 2.36 0.26; Ti -2.37 0.19 -1.82; Ti -0.24 -1.88 2.34; Ti -2.37 -1.85 0.23; Ti -2.29 2.23 0.23; Al -2.26 0.19 2.28; Ti -0.24 2.26 2.28; N 1.84 -1.82 -1.94; N 1.83 2.20 -1.93"}}}, "notes_on_the_results": {"doubts": ["The fixed cell holds 0.41 eV of strain with the lowest interstitial, and in a larger one its energy would probably be lower by half of that or more."]}, "run_times": ["a perfect crystal, relaxed in r²SCAN in VASP, 4 runs (1 to 8 atoms): 50 to 2,509 s each on 32 vCPUs (AMD EPYC).", "a perfect crystal, relaxed in PBEsol in VASP, 3 runs (1 to 8 atoms): 27 to 818 s each on 32 vCPUs (AMD EPYC).", "a perfect crystal, relaxed in RPBE in VASP, 3 runs (1 to 8 atoms): 27 to 925 s each on 32 vCPUs (AMD EPYC).", "a perfect crystal, relaxed in r²SCAN+rVV10 in VASP, 3 runs (1 to 8 atoms): 52 to 1,733 s each on 32 vCPUs (AMD EPYC).", "a reference gas, relaxed in r²SCAN in VASP, with its vibrations, 4 runs (2 to 4 atoms): 186 to 377 s each on 16 vCPUs (AMD EPYC).", "a reference gas, relaxed in PBEsol in VASP, with its vibrations, 4 runs (2 to 4 atoms): 65 to 195 s each on 16 vCPUs (AMD EPYC, Intel Xeon).", "a reference gas, relaxed in RPBE in VASP, with its vibrations, 4 runs (2 to 4 atoms): 90 to 185 s each on 16 vCPUs (AMD EPYC).", "a reference gas, relaxed in r²SCAN+rVV10 in VASP, with its vibrations, 4 runs (2 to 4 atoms): 446 to 1,448 s each on 16 vCPUs (AMD EPYC).", "single points in r²SCAN and r²SCAN+rVV10 in VASP, with Bader charges by critic2, and r²SCAN's levels on the fine mesh, 15 runs (127 to 129 atoms): 3,148 to 15,925 s each on 32 vCPUs (AMD EPYC, Intel Xeon).", "a PBEsol single point in VASP, on the coarse mesh, 15 runs (127 to 129 atoms): 578 to 1,477 s each on 16 vCPUs (AMD EPYC, Intel Xeon).", "a RPBE single point in VASP, on the coarse mesh, 15 runs (127 to 129 atoms): 612 to 1,480 s each on 16 vCPUs (AMD EPYC, Intel Xeon).", "a search for forms and paths with the learned potential PET-OMat-S 1.0, which only proposes structures (129 atoms): 2,922 s on 8 vCPUs (AMD EPYC).", "a search for forms and paths with the learned potential PET-MAD-S 1.6, which only proposes structures (129 atoms): 5,814 s on 8 vCPUs (AMD EPYC).", "the choice of the next runs, with any further paths from the learned potential PET-OMat-S 1.0, 8 runs: 2 to 351 s each on 4 vCPUs (AMD EPYC, Intel Xeon).", "a r²SCAN single point in VASP, to screen a proposed structure, 80 runs (127 to 129 atoms): 536 to 1,430 s each on 16 vCPUs (AMD EPYC, Intel Xeon).", "a r²SCAN relaxation in VASP, with the guest's force constants, 16 runs (128 to 129 atoms): 1,567 to 7,365 s each on 32 vCPUs (AMD EPYC, Intel Xeon).", "a r²SCAN search for a saddle in VASP, with the guest's force constants and a descent to its ends, 8 runs (129 atoms): 1,584 to 6,906 s each on 32 vCPUs (AMD EPYC, Intel Xeon).", "a r²SCAN search for a saddle in VASP, from an elastic band, with the guest's force constants and a descent to its ends, 2 runs (129 atoms): 11,292 to 16,817 s each on 32 vCPUs (AMD EPYC).", "PBEsol single points in VASP, with and without spin, 5 runs (128 to 129 atoms): 1,296 to 2,052 s each on 16 vCPUs (AMD EPYC, Intel Xeon).", "a search for single sites' forms with the learned potential PET-MAD-S 1.6, which only proposes structures, 3 runs (127 atoms): 409 to 637 s each on 4 vCPUs (AMD EPYC, Intel Xeon).", "a search for single sites' forms with the learned potential PET-OMat-S 1.0, which only proposes structures, 6 runs (127 atoms): 45 to 421 s each on 4 vCPUs (AMD EPYC, Intel Xeon).", "a r²SCAN relaxation in VASP, 4 runs (127 atoms): 893 to 1,610 s each on 32 vCPUs (AMD EPYC, Intel Xeon).", "a search for the guest's forms at a vacancy with the learned potential PET-OMat-S 1.0, which only proposes structures, 6 runs (128 atoms): 164 to 463 s each on 8 vCPUs (AMD EPYC).", "a search for the guest's forms at a vacancy with the learned potential PET-MAD-S 1.6, which only proposes structures, 3 runs (128 atoms): 211 to 631 s each on 8 vCPUs (AMD EPYC)."]}